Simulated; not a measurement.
{"formula": "LiRaLaS3", "space_group": "Pnma", "property": "Bader charges", "method": {"name": "r²SCAN+rVV10, with Bader's analysis of the density", "program": "our DFT code", "known_error": "In our tests on over 100 crystals, our DFT code's and VASP's mean charges of an element differed by 0.01 e in the median, and by about 0.3 e at most, in perchlorates, where our DFT code's match a calculation with all the electrons."}, "notes": ["Sites are numbered by element in the order of the structure's list, and are given only where an element's atoms differ by 0.05 e or more.", "A Bader charge is not an oxidation state: in a salt it's usually smaller, and in an alloy it also counts how the atoms share the space.", "Our own script averages the atoms' charges, and gives any maximum of the density on a bond between two like atoms of a non-metal or metalloid to those atoms.", "The values leave out spin–orbit coupling.", "The remaining notes are on the crystal's structure and ground state.", "Nearly all the compounds of Ra from which the hull is built are copies of like elements' compounds, so a missing competing phase is likelier than usual.", "The gap in r²SCAN+rVV10 is typically 20 to 30% too narrow, by our tests."], "values": {"mean_charges_e": {"Li": 0.87, "Ra": 1.53, "La": 1.91, "S": -1.44}, "charges_of_unlike_sites_e": {"S1": -1.43, "S2": -1.47, "S3": -1.41}, "mean_basin_volumes_Å3": {"Li": 3.5, "Ra": 31.1, "La": 21.2, "S": 34.4}}, "structure": {"cell": {"a": 10.937, "b": 4.271, "c": 13.617}, "sites": [["Li", "4c", 0.2366, 0.25, 0.2203], ["Ra", "4c", 0.2791, 0.25, 0.4953], ["La", "4c", 0.0119, 0.25, 0.7343], ["S", "4c", 0.0495, 0.25, 0.1269], ["S", "4c", 0.2567, 0.25, 0.8144], ["S", "4c", 0.4078, 0.25, 0.1096]], "relaxed_in": "r²SCAN+rVV10", "starting_structure": "a guess, made by putting other elements into another crystal's structure, with its cell estimated from like compounds, by learned potentials and a fit to DFT's volumes"}, "ground_state": {"method": "r²SCAN+rVV10", "program": "our DFT code", "energy_above_hull_meV_per_atom": 0, "magnetic_order": "none"}, "run_times": {"this_property": ["Our DFT code, r²SCAN+rVV10 single point with Bader charges (24 atoms, 72 k-points): 21 s on 16 vCPUs (Intel Xeon)."]}}